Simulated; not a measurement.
{"formula": "Y2PdGa10", "space_group": "I4/mmm", "property": "orbital make-up of the electronic states", "method": {"name": "r²SCAN, with Löwdin's projections of the states", "program": "our DFT code", "known_error": "In our tests on 61 crystals, our DFT code and VASP agreed within 0.05 eV on a centre and 1 point on a share nine times in ten, but another choice of orbitals often changes a share by 10 to 60% of itself, and typically moves a centre by 0.1 eV, or by 0.3 for an early metal's d and 0.7 for a metal's p."}, "notes": ["Our DFT code projects the states on free atoms' orbitals, made orthogonal by Löwdin's method, and our own script averages over energy, so counts and shares are approximate.", "A shell's centre is the mean energy of the middle 80% of its filled states, over all its element's atoms, and its marks are the means around their 10% and 90% points. Its count includes its share of the bonds, so a formally empty shell has one too.", "Energies are from the Fermi level, and states are counted down to −12 eV, or −17 for Y 4d, Ga 4s and Ga 4p. A shell may have gaps between its marks, so its centre is a mean and needn't be a level. Weight in a distant band can pull a mark far out, and the centre too.", "Densities of states are of both spins, and are converged to about 5%, except beside narrow peaks and in dips. Those at the Fermi level are averaged over about 0.1 eV, so beside a steep edge they take in its tail.", "The rest of the states lies in shells that aren't named, such as most elements' outer s, or in no orbital, as between the atoms. Most metals' empty p shells aren't projected on, so their neighbours' counts and shares take in part of that weight.", "The d shell of Y is wide enough to take in part of the neighbours' states, so its weight in the filled states and at the Fermi level can be too high."], "structure": {"cell": {"a": 4.322, "c": 26.14}, "sites": [["Y", "4e", 0, 0, 0.1404], ["Pd", "2a", 0, 0, 0], ["Ga", "4d", 0, 0.5, 0.25], ["Ga", "4e", 0, 0, 0.3034], ["Ga", "4e", 0, 0, 0.3945], ["Ga", "8g", 0, 0.5, 0.0516]], "relaxed_in": "r²SCAN", "starting_structure": "a guess, made by putting other elements into another crystal's structure, and relaxing or resizing it with learned potentials"}, "values": {"filled_shells": {"Y 4d": {"electrons_per_atom": 2.0, "centre_eV": -2.89, "lower_mark_eV": -7.7, "upper_mark_eV": -0.6}, "Pd 4d": {"electrons_per_atom": 9.2, "centre_eV": -4.39, "lower_mark_eV": -6.1, "upper_mark_eV": -2.7}, "Ga 4s": {"electrons_per_atom": 1.0, "centre_eV": -7.19, "lower_mark_eV": -10.6, "upper_mark_eV": -2.3}, "Ga 4p": {"electrons_per_atom": 2.1, "centre_eV": -4.07, "lower_mark_eV": -8.9, "upper_mark_eV": -1.0}}, "states_at_the_fermi_level_per_eV_per_atom": 0.22, "mean_states_per_eV_per_atom_in_ranges_from_the_fermi_level": {"−1.5 to 0 eV": 0.28, "−0.3 to 0 eV": 0.21, "0 to 0.3 eV": 0.2, "0 to 1.5 eV": 0.46}, "shares_at_the_fermi_level_percent": {"Ga 4p": 50, "Ga 4s": 22, "Y 4d": 20, "Pd 4d": 3, "the rest": 5}, "states_at_the_fermi_level_per_eV_per_atom_of_its_element": {"Y 4d": 0.29, "Pd 4d": 0.088, "Ga 4s": 0.062, "Ga 4p": 0.14}}, "ground_state": {"method": "r²SCAN", "program": "our DFT code", "energy_above_hull_meV_per_atom": 35, "magnetic_order": "none"}, "notes_on_the_results": {"notes": ["Within 1.5 eV of the Fermi level the density of states, per eV and atom and averaged over about 0.1 eV, is highest (0.69) at +1.25 eV. Within 1.5 eV of the Fermi level it is lowest (0.20) at −0.10 eV."]}, "run_times": {"this_property": ["Our DFT code, r²SCAN single point with density of states (13 atoms, 8×8×8 k-mesh, 16×16×16 k-mesh for the density of states): 64 s on 16 vCPUs (AMD EPYC)."]}}